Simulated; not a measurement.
{"property": "cleavage with guests", "host": "Cu", "host_structure": "fcc", "plane": "(1 0 0)", "guest": "N between sites", "coverage": "3.92 per nm², which is 1 in 4 of the plane's own cells", "series": ["The cleavage of fcc Cu on (1 0 0), with guests between sites, 1 in 4 cells", "The cleavage of fcc Cu on (1 0 0), with N between sites"], "definition": "The guests lie in an ordered sheet at the cut. The work of separation is the energy to part the crystal at a cut, per unit area, and so is the sum of the two new faces' energies. The rigid one moves the two sides apart with no atom relaxed, and the traction is its slope with the opening. The relaxed work's change for each guest is the guest's energy on the new face less that in the crystal, which is the segregation energy in Rice and Wang's theory of embrittlement. A negative one weakens the crystal. The number of guests is fixed, as in a fast fracture, and every cell is neutral. The relaxed work takes them from their lowest form in the crystal to their lowest on a face, and the rigid one parts the crystal as it has relaxed around them. The rigid values are those of one cut. The cut one layer further along, or one that leaves the guests on the other half, can be weaker. Other defects of the same atoms in the crystal, such as a guest on a host atom's site, with that atom pushed out, weren't searched, and may be lower. The z axis is the plane's normal, so a slab's upper face is (1 0 0).", "method": "r²SCAN in VASP 6.6.1 (a patched build), on 32 sites that are 14.3 Å thick, in a cell of 5.05 × 5.05 Å, with about 12.5 Å of vacuum once they're apart. The learned potential PET-MAD ranked the plane's cuts, of which r²SCAN's lowest was taken, and searched the clean faces for a reconstruction in this cell. It then relaxed the guest from a grid over the faces and from just under them, and from the crystal's empty spheres near the cut, in 138 relaxations. r²SCAN relaxed the lowest forms, and every value and structure here is DFT's. In the crystal the plane's lattice and the cell's lean were held, and its height relaxed on the coarser mesh, so the traction at no opening isn't quite zero. Moments were tried with the guest in the crystal and on a face. Proposed forms in which a layer peels off, or a whole dense plane of a clean face slides onto other sites, were left out, since in a metastable crystal they begin another phase. The slab's middle, with 8 of its atoms, was held as in the crystal. The rest was relaxed on 36 k-points, and the energy is on 121 k-points, with Methfessel–Paxton smearing of 0.3 eV and, where its faces differ, a dipole correction. A relaxation had that only if the slab has a gap and its two vacuum levels differ by over 1 eV. The closed cell has the same points in the plane, and its cut was opened by lengthening its third vector, with fewer points along that as it opens, which can move the curve's tail by up to 3% of the work. All values are from plane waves to 600 eV and the PAW datasets Cu_GW and N_GW_new. Stresses were corrected for the basis's Pulay stress. The clean cells were run without spin. PBEsol, RPBE and r²SCAN+rVV10 repeated the key energies, and the traction at r²SCAN's peak, as single points on its structures, strained to their own lattices, but for r²SCAN+rVV10, which is on r²SCAN's. The other functionals had the starting moments of r²SCAN's magnetic states, and tried no others. Bader's charges are from critic2. Neighbours are listed out to 3.08 Å, or to 1.22 times the nearest one's distance if that is more, and gaps are those on the k-mesh. There is no spin–orbit coupling, zero-point motion or temperature.", "known_errors": "Values of this sort haven't been checked against measurements. In a few tests, a finer k-mesh, a thicker slab or single points in a second code, our DFT code, moved a guest's change in the relaxed work by about 0.01 eV, or under 1% of its cell's work. A harder search of 9 random cases moved none by over 0.01 eV. Those forms are included, but a face, or a guest on a site, may have a lower one too. The changes in the rigid work and the traction depend far more on the guest's form, and on how it lies to the cut: with N in AlN, two equally low forms give the first as 0.0 and −1.0 eV. ", "change_in_the_relaxed_work_eV_per_guest": {"r2SCAN": -1.67, "PBEsol": -1.68, "RPBE": -1.43, "r2SCAN+rVV10": -1.69}, "agreement_on_that_change": "The methods agree on the sign. They span 0.26 eV, or 16% of their mean size.", "change_in_the_relaxed_work_percent": {"r2SCAN": -30.1, "PBEsol": -29.1, "RPBE": -34.1, "r2SCAN+rVV10": -26.0}, "change_in_the_rigid_work_eV_per_guest": {"r2SCAN": -1.48, "PBEsol": -1.46, "RPBE": -1.26, "r2SCAN+rVV10": -1.49}, "change_in_the_peak_traction_percent": {"r2SCAN": -20.4, "PBEsol": -18.4, "RPBE": -20.6, "r2SCAN+rVV10": -18.5}, "agreement_on_the_traction's_change": "The methods agree on the sign. They span 2.2 percentage points, or 11% of their mean size.", "relaxed_work_of_separation_J_per_m2": {"with_guests": {"r2SCAN": 2.43, "PBEsol": 2.58, "RPBE": 1.639, "r2SCAN+rVV10": 3.01}, "clean": {"r2SCAN": 3.48, "PBEsol": 3.64, "RPBE": 2.49, "r2SCAN+rVV10": 4.07}}, "peak_traction_GPa": {"with_guests": {"r2SCAN": 18.7, "PBEsol": 20.3, "RPBE": 14.5, "r2SCAN+rVV10": 20.6}, "clean": {"r2SCAN": 23.5, "PBEsol": 24.9, "RPBE": 18.2, "r2SCAN+rVV10": 25.2}}, "cut": {"bonds_broken_in_the_cell": "16 Cu–Cu of 2.53 Å", "outermost_atoms": "4 Cu on both faces", "gap_between_its_atomic_planes_ang": 1.79}, "perfect_crystal_r2SCAN": {"space_group": "Fm-3m (225)", "conventional_cell_to_which_the_indices_refer": {"a_ang": 3.573}, "atoms": [{"element": "Cu", "neighbours_ang": "12 Cu at 2.527", "bader_charge_e": 0.0}]}, "guest_in_the_crystal_r2SCAN": {"distance_from_the_cut's_middle_ang": 0.96, "neighbours_ang": "4 Cu at 1.892, 2 Cu at 1.969", "bader_charge_e": -1.2, "expansion_along_the_normal_on_the_coarser_mesh_ang": 0.32, "that_on_the_finer_mesh_estimated_from_its_remaining_stress_ang": 0.3, "starts_on_the_coarser_mesh": [{"start": "one of the search's", "ended": "as the one given"}, {"start": "one of the search's", "energy_eV": 0.47, "distance_from_the_cut's_middle_ang": 0.0, "neighbours_ang": "2 Cu at 1.861, 4 Cu at 1.997, 2 Cu at 3.057"}, {"start": "a shake of the best", "energy_eV": 0.0}], "structure": {"cell_ang": [[5.053, 0.0, 0.0], [0.0, 5.053, 0.0], [0.0, 0.0, 14.618]], "atoms_ang": ["Cu 1.177 1.179 0.904", "Cu 2.515 2.517 2.873", "Cu 3.782 3.784 4.636", "Cu 5.042 5.043 6.433", "Cu 6.306 6.307 8.213", "Cu 7.569 7.570 10.003", "Cu 8.836 8.837 11.790", "Cu 10.095 10.097 13.605", "Cu 1.177 3.854 0.904", "Cu 2.515 5.043 2.834", "Cu 3.782 6.303 4.636", "Cu 5.042 7.570 6.429", "Cu 6.306 8.833 8.213", "Cu 7.569 10.097 9.997", "Cu 8.836 11.357 11.790", "Cu 10.095 12.624 13.592", "Cu 3.853 1.179 0.904", "Cu 5.042 2.517 2.834", "Cu 6.301 3.784 4.636", "Cu 7.569 5.043 6.429", "Cu 8.831 6.307 8.213", "Cu 10.095 7.570 9.997", "Cu 11.355 8.837 11.790", "Cu 12.622 10.097 13.592", "Cu 3.853 3.854 0.904", "Cu 5.042 5.043 2.821", "Cu 6.301 6.303 4.636", "Cu 7.569 7.570 6.423", "Cu 8.831 8.833 8.213", "Cu 10.095 10.097 9.993", "Cu 11.355 11.357 11.790", "Cu 12.622 12.624 13.553", "N 2.515 7.570 0.904"]}}, "guest_on_a_face_r2SCAN": {"face": "upper", "height_over_the_host's_outermost_atom_ang": 0.43, "neighbours_ang": "4 Cu at 1.886, 1 Cu at 2.258", "bader_charge_e": -1.13, "work_function_eV": {"upper_face": 4.92, "lower_face": 4.55}, "starts_on_the_coarser_mesh": [{"start": "one of the search's", "ended": "as the one given"}, {"start": "a shake of the best", "energy_eV": 0.0}], "structure": {"cell_ang": [[5.053, 0.0, 0.0], [0.0, 5.053, 0.0], [0.0, 0.0, 25.0]], "atoms_ang": ["Cu 1.263 1.263 6.297", "Cu 2.528 2.528 8.028", "Cu 3.790 3.790 9.822", "Cu 5.053 5.053 11.610", "Cu 6.317 6.317 13.397", "Cu 7.584 7.584 15.189", "Cu 8.844 8.844 17.029", "Cu 10.072 10.072 18.797", "Cu 1.263 3.790 6.296", "Cu 2.528 5.053 8.028", "Cu 3.790 6.317 9.822", "Cu 5.053 7.580 11.610", "Cu 6.317 8.844 13.397", "Cu 7.584 10.103 15.189", "Cu 8.844 11.370 16.967", "Cu 10.072 12.669 18.797", "Cu 3.790 1.263 6.296", "Cu 5.053 2.528 8.028", "Cu 6.317 3.790 9.822", "Cu 7.580 5.053 11.610", "Cu 8.844 6.317 13.397", "Cu 10.103 7.584 15.189", "Cu 11.370 8.844 16.967", "Cu 12.669 10.072 18.797", "Cu 3.790 3.790 6.294", "Cu 5.053 5.053 8.028", "Cu 6.317 6.317 9.819", "Cu 7.580 7.580 11.610", "Cu 8.844 8.844 13.397", "Cu 10.103 10.103 15.189", "Cu 11.370 11.370 16.967", "Cu 12.669 12.669 18.797", "N 1.263 1.263 19.225"]}}, "clean_slab_r2SCAN": {"work_function_eV": 4.56, "largest_move_from_the_crystal's_sites_ang": 0.03}, "rigid_opening_with_guests_r2SCAN": {"columns": ["opening_ang", "energy_J_per_m2", "traction_GPa"], "rows": ["0 | 0.0 | 0.67", "0.25 | 0.246 | 16.0", "0.45 | 0.602 | 18.7", "0.65 | 0.97 | 17.8", "0.9 | 1.377 | 14.6", "1.4 | 1.946 | 8.49", "2.2 | 2.368 | 3.06", "apart | 2.582 | –"]}, "rigid_opening_clean_r2SCAN": {"columns": ["opening_ang", "energy_J_per_m2", "traction_GPa"], "rows": ["0 | 0.0 | 0.1", "0.25 | 0.249 | 17.7", "0.45 | 0.664 | 22.7", "0.58 | 0.967 | 23.5", "0.65 | 1.13 | 23.3", "0.9 | 1.684 | 20.7", "1.4 | 2.515 | 12.8", "2.2 | 3.167 | 4.8", "apart | 3.513 | –"]}, "run_times": ["r²SCAN relaxation of the crystal, in VASP (1 atoms): 227 s on 16 vCPUs (AMD EPYC).", "a search of cuts and their faces on the learned potential PET-MAD (8 atoms): 60 s on 16 vCPUs (AMD EPYC).", "r²SCAN relaxation of a slab, in VASP (8 atoms): 139 s on 16 vCPUs (AMD EPYC).", "r²SCAN relaxation of a slab, from a shake, in VASP (8 atoms): 301 s on 16 vCPUs (AMD EPYC).", "a search of faces in a wider cell on the learned potential PET-MAD (32 atoms): 388 s on 16 vCPUs (AMD EPYC).", "r²SCAN relaxation of a slab, in VASP, 2 runs (32 to 33 atoms): 767 to 899 s each on 32 vCPUs (AMD EPYC, Intel Xeon).", "r²SCAN relaxation of a slab, from a shake, in VASP, 2 runs (32 to 33 atoms): 2,096 to 2,138 s each on 32 vCPUs (AMD EPYC).", "a search of a guest's sites on the learned potential PET-MAD (32 atoms): 83 s on 16 vCPUs (AMD EPYC).", "r²SCAN single point of the closed cell, in VASP, 3 runs (32 to 33 atoms): 598 to 689 s each on 32 vCPUs (AMD EPYC, Intel Xeon).", "r²SCAN single point of a slab, in VASP, 5 runs (32 to 33 atoms): 613 to 1,851 s each on 32 vCPUs (AMD EPYC, Intel Xeon).", "r²SCAN single point of a partly opened cut, in VASP, 13 runs (32 to 33 atoms): 439 to 938 s each on 32 vCPUs (AMD EPYC, Intel Xeon).", "PBEsol relaxation of the crystal, in VASP (1 atoms): 38 s on 16 vCPUs (AMD EPYC).", "PBEsol single point of the closed cell, in VASP, 2 runs (32 to 33 atoms): 467 to 482 s each on 32 vCPUs (AMD EPYC).", "PBEsol single point of a slab, in VASP, 4 runs (32 to 33 atoms): 492 to 1,495 s each on 32 vCPUs (AMD EPYC, Intel Xeon).", "PBEsol single point of a partly opened cut, in VASP, 2 runs (32 to 33 atoms): 315 to 432 s each on 32 vCPUs (AMD EPYC, Intel Xeon).", "RPBE relaxation of the crystal, in VASP (1 atoms): 43 s on 16 vCPUs (AMD EPYC).", "RPBE single point of the closed cell, in VASP, 2 runs (32 to 33 atoms): 410 to 818 s each on 32 vCPUs (AMD EPYC).", "RPBE single point of a slab, in VASP, 4 runs (32 to 33 atoms): 596 to 852 s each on 32 vCPUs (AMD EPYC).", "RPBE single point of a partly opened cut, in VASP, 2 runs (32 to 33 atoms): 307 to 350 s each on 32 vCPUs (Intel Xeon).", "r²SCAN+rVV10 single point of the closed cell, in VASP, 2 runs (32 to 33 atoms): 637 to 829 s each on 32 vCPUs (AMD EPYC, Intel Xeon).", "r²SCAN+rVV10 single point of a slab, in VASP, 4 runs (32 to 33 atoms): 831 to 1,484 s each on 32 vCPUs (AMD EPYC, Intel Xeon).", "r²SCAN+rVV10 single point of a partly opened cut, in VASP, 2 runs (32 to 33 atoms): 473 to 972 s each on 32 vCPUs (AMD EPYC, Intel Xeon).", "a search of a guest's sites under the faces on the learned potential PET-MAD (32 atoms): 30 s on 16 vCPUs (AMD EPYC).", "r²SCAN trial of moments, in VASP, 2 runs (33 atoms): 754 to 886 s each on 32 vCPUs (AMD EPYC).", "a search of a guest's sites in the crystal on the learned potential PET-MAD (32 atoms): 169 s on 16 vCPUs (AMD EPYC).", "r²SCAN relaxation of the crystal with its guest, in VASP, 2 runs (33 atoms): 510 to 1,091 s each on 32 vCPUs (Intel Xeon).", "r²SCAN relaxation of the crystal with its guest, from a shake, in VASP (33 atoms): 1,840 s on 32 vCPUs (Intel Xeon)."]}